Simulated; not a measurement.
{"title": "Diffusion of Si through ε-TaN, as an interstitial", "series": ["Guests in ε-TaN, between the sites", "Si in conducting nitrides, between the sites"], "method": "Plane-wave PAW DFT in our DFT code, in a neutral periodic cell of the ideal crystal, of fixed size, at 0 K, with no zero-point energy or spin–orbit coupling. The learned potentials PET-MAD-S 1.6 and PET-OMat-S 1.0 proposed starting structures, and give none of the values. r²SCAN relaxed them with quicker settings: a 2×2×2 k-mesh, a smearing of 0.2 eV, coarser grids, larger cores for a host's late metals, and plane waves that fade out around 390 eV. r²SCAN's energies are single points at those structures, on a 5×4×4 mesh (interpolated from a coarser one) with that cutoff at 510 eV and a search for lower electronic and magnetic states, and are extrapolated from a smearing of 0.1 eV to none. PBEsol, RPBE and optB86b-vdW gave single points on the coarse mesh, with spin only where r²SCAN has moments and with those structures stretched to each one's own lattice, and take r²SCAN's correction for the mesh. HSE06 did likewise at r²SCAN's lattice, for r²SCAN's lowest form and highest saddle alone, though a hybrid on so coarse a mesh is unreliable in a conductor. Tantalum has 13 valence electrons.", "search": "As the barrier was high, each potential led a search of its own. In the one that is kept, the potential found 13 forms and tried 95 paths between them. Over both, r²SCAN made 52 relaxations, screened the saddles that could matter by single points, and made 43 climbing-image elastic bands, from bent starts. No saddle's vibrations were calculated. The search lets the guest push out a host atom that stays near, but adds no other defect to the ideal crystal. This is diffusion through the perfect lattice, while in a real film grain boundaries are often much faster.", "definitions": "The migration barrier is the highest saddle of the lowest path found on which the guest can travel without end, over the defect's lowest form. The highest saddle over the guest's own element is the solution energy plus the barrier. The guest comes from diamond-cubic Si. A relaxation volume is by how much the defect would swell the crystal at a fixed shape (which the bulk modulus also assumes), and directions are on the conventional cell's three axes.", "known_errors": "Interstitials' barriers in compounds haven't been checked against measurements. In tests, a final mesh 1.6 times as dense moved 9 barriers by 0.01 eV on average (0.4% of their size, and 0.03 eV at most), and 21 vacancies' formation energies by 0.03 eV on average (1.4% of their size, and 0.13 eV at most). Cells of twice the size moved 14 barriers by 0.09 eV on average (3.0% of their size, and 0.39 eV at most), and 12 vacancies' formation energies by 0.07 eV on average (2.3% of their size, and 0.29 eV at most). VASP in our DFT code's place moved 7 barriers by 0.01 eV on average (0.3% of their size, and 0.02 eV at most), and 4 vacancies' formation energies by 0.01 eV on average (0.3% of their size, and 0.02 eV at most). The search can miss a lower path or form. Of 53 routes that a test searched again, twice as hard and with other potentials, 4 ended with a saddle or a resting form over 0.1 eV lower, and 2 with one that much higher, by up to 23% of the barrier. ", "doubts": ["Some of these results are doubtful; see the notes after them."], "host": {"name": "ε-TaN", "structure": "the hexagonal ε phase", "space_group": "P-62m (189)", "r²SCAN lattice constants, Å": [5.201, 5.201, 2.909], "r²SCAN bulk modulus, GPa": 324, "supercell": "270 sites, at least 14.55 Å from their images", "formation energy, eV per atom": {"r²SCAN": -1.35, "PBEsol": -1.34, "RPBE": -0.98, "optB86b-vdW": -1.34}, "r²SCAN mean Bader charges, e": {"Ta": 1.72, "N": -1.72}, "r²SCAN chemical potentials, in eV from the pure elements'": {"Ta-rich": {"Ta": 0.0, "N": -2.7}, "N-rich": {"Ta": -2.7, "N": 0.0}}}, "values": {"migration barrier, eV": {"r²SCAN": 3.42, "PBEsol": 3.11, "RPBE": 3.27, "optB86b-vdW": 3.21, "HSE06": 3.56}, "solution energy, eV": {"r²SCAN": 6.65, "PBEsol": 6.39, "RPBE": 6.16, "optB86b-vdW": 6.35}, "highest saddle over the guest's own element, eV": {"r²SCAN": 10.07, "PBEsol": 9.5, "RPBE": 9.43, "optB86b-vdW": 9.56}, "directions": "That barrier is for travel along [0 0 1] or any equivalent.", "migration barrier in all three dimensions (an upper bound), eV": {"r²SCAN": 3.79, "PBEsol": 3.44, "RPBE": 3.46, "optB86b-vdW": 3.45}, "with the guest never resting on a host atom's site": {"lowest such form over the lowest of all, eV": {"r²SCAN": 2.43, "PBEsol": 2.28, "RPBE": 2.27, "optB86b-vdW": 2.26}, "migration barrier from that form, eV": {"r²SCAN": 0.99, "PBEsol": 0.83, "RPBE": 1.0, "optB86b-vdW": 0.94}}, "agreement": "r²SCAN, PBEsol, RPBE and optB86b-vdW put the migration barrier from 3.11 to 3.42 eV, a spread of 9% of r²SCAN's value."}, "rates": {"about": "Each is log₁₀ of a rate in s⁻¹, as ν exp(−E/kT) with that functional's energy. ν is 3.4 THz, the frequency in a sine-shaped well of the limiting hop's r²SCAN height, length and mass. That leaves out the entropy and the number of equivalent hops, which can add two or more decades, and an error of 0.1 eV is 0.75 decades at 400 °C.", "one interstitial's passages over the highest saddle": {"100 °C": {"r²SCAN": -33.7, "PBEsol": -29.4, "RPBE": -31.6, "optB86b-vdW": -30.8}, "400 °C": {"r²SCAN": -13.1, "PBEsol": -10.7, "RPBE": -11.9, "optB86b-vdW": -11.5}, "800 °C": {"r²SCAN": -3.5, "PBEsol": -2.1, "RPBE": -2.8, "optB86b-vdW": -2.5}}}, "the lowest form, in r²SCAN": {"form": "The guest is on a site of N, 0.21 Å from its centre. An atom of N lies off the sites, 1.97 Å from the guest.", "guest's nearest atoms' distances, Å": {"N": [1.97], "Ta": [2.27, 2.34, 2.36, 2.38, 2.41]}, "guest's Bader charge, e": 0.03, "guest's Bader volume, Å³": 11.9, "guest's moment, μB": 0.0, "relaxation volume, Å³": 17.8, "atoms around the guest (x y z from it, Å)": "N -0.31 1.50 -1.24; Ta 1.18 1.93 0.18; Ta -1.85 0.07 -1.44; Ta 1.04 -1.55 -1.45; Ta -1.78 0.11 1.57; Ta 1.03 -1.51 1.56; N -2.34 1.61 0.13; N 2.60 -1.19 0.08; N -0.05 -0.27 -2.92; N -2.75 -1.16 0.08; N 0.42 -2.97 0.07; N -0.07 -0.19 3.00; Ta -1.63 -2.89 0.07; Ta 0.96 1.56 -2.84"}, "the highest saddle, in r²SCAN": {"on a hop in which": "the guest moves 1.63 Å and an atom of Ta moves 1.26 Å", "guest's nearest atoms' distances, Å": {"N": [1.72, 1.94, 2.11], "Ta": [2.19]}, "guest's Bader charge, e": 1.31, "guest's Bader volume, Å³": 9.0, "guest's moment, μB": 0.0, "relaxation volume, Å³": 16.5, "atoms around the guest (x y z from it, Å)": "N 0.00 1.71 0.21; N -1.91 -0.21 0.25; N 0.13 -2.10 0.22; Ta 1.94 -0.89 0.48; Ta -1.53 1.41 -1.29; Ta -1.46 -1.79 -1.26; Ta -1.50 1.36 1.75; Ta -1.40 -1.77 1.73; Ta 1.23 -0.23 -2.60; N 0.19 1.55 -2.66; Ta 1.23 2.79 -1.23; N 0.20 -2.00 -2.65; N -1.97 -0.22 -2.68; Ta 1.26 -0.26 3.14; Ta 1.23 2.76 1.70; N 0.21 1.51 3.13"}, "path": {"about": "Energies here are r²SCAN's with the quicker settings, over form A, which is the lowest with the final ones. These hops can be repeated without end, and each round advances the guest by 2.91 Å along [0 0 1] on average.", "forms": {"A": {"energy, eV": 0.0, "form": "The guest is on a site of N, 0.21 Å from its centre. An atom of N lies off the sites, 1.97 Å from the guest."}, "B": {"energy, eV": 2.48, "form": "The guest lies off the sites, 1.22 Å from the nearest. Empty or shared site: Ta (1.2 Å from the guest). An atom of Ta (2.2 Å from the guest) lies off the sites, 2.11 Å from an atom of N."}, "C": {"energy, eV": 2.7, "form": "The guest lies off the sites, 1.8 Å from the nearest."}, "D": {"energy, eV": 2.58, "form": "The guest lies off the sites, 1.13 Å from the nearest. Empty or shared site: Ta (1.1 Å from the guest). An atom of Ta (2.2 Å from the guest) lies off the sites, 2.05 Å from an atom of N."}}, "hops": [{"from": "A", "to": "B", "in which": "an atom of N moves 1.97 Å and the guest moves 1.69 Å", "top, eV": 3.32}, {"from": "B", "to": "C", "in which": "an atom of Ta moves 0.82 Å and the guest moves 0.81 Å", "top, eV": 3.0}, {"from": "C", "to": "D", "in which": "the guest moves 0.85 Å and an atom of Ta moves 0.81 Å", "top, eV": 3.26}, {"from": "D", "to": "D", "in which": "the guest moves 1.63 Å and an atom of Ta moves 1.26 Å", "top, eV": 3.46}, {"from": "D", "to": "C", "in which": "the guest moves 0.85 Å and an atom of Ta moves 0.81 Å", "top, eV": 3.26}, {"from": "C", "to": "B", "in which": "an atom of Ta moves 0.82 Å and the guest moves 0.81 Å", "top, eV": 3.0}, {"from": "B", "to": "A", "in which": "an atom of N moves 1.97 Å and the guest moves 1.69 Å", "top, eV": 3.32}]}, "notes_on_the_results": {"doubts": ["The search stopped with hops still untried that might give a lower path."]}, "run_times": ["r²SCAN relaxation of the perfect supercell, in our DFT code (270 atoms): 568 s on 16 vCPUs (AMD EPYC).", "r²SCAN single points at the full cutoff, on the fine mesh with a search for lower electronic states, and on the coarse mesh, in our DFT code (270 atoms): 63 s on one H200.", "single points in PBEsol, RPBE, optB86b-vdW, in our DFT code (270 atoms): 1,193 s on 8 vCPUs (AMD EPYC).", "relaxations of a reference crystal or molecule in each functional, in our DFT code, 8 runs (1 to 8 atoms): 5 to 84 s each on 8 vCPUs (AMD EPYC, Intel Xeon).", "a search for forms and paths with the learned potential PET-OMat-S 1.0, which only proposes structures (271 atoms): 4,232 s on 8 vCPUs (AMD EPYC).", "a stretch of the search for the lowest path, which is many r²SCAN relaxations and elastic bands, in our DFT code, 17 runs (271 atoms): 2,896 to 11,831 s each on 16 vCPUs (AMD EPYC, Intel Xeon).", "a stretch of the search for the lowest path, which is many r²SCAN relaxations and elastic bands, in our DFT code, 2 runs (271 atoms): 941 to 2,611 s each on one H100.", "a search for forms and paths with the learned potential PET-MAD-S 1.6, which only proposes structures (271 atoms): 9,934 s on 16 vCPUs (AMD EPYC).", "r²SCAN single points at the full cutoff, on the fine mesh with a search for lower electronic states, and on the coarse mesh, in our DFT code, 5 runs (271 atoms): 78 to 98 s each on one H100.", "single points in PBEsol, RPBE, optB86b-vdW, in our DFT code (271 atoms): 85 s on one H100.", "single points in HSE06, in our DFT code (271 atoms): 228 s on one H100."]}